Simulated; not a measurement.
{"reaction": "Mo(CH2CHCH2)Cp(CO)2 + CH3OH → Mo(CH2CHCH2)(CH3O)(CO)2 + CpH", "what": "Protolysis in the gas: the CH3O of CH3OH takes the place of Cp on Mo, and that leaves with its H.", "abbreviations": {"CpH": "cyclopentadiene, C5H6", "Cp": "cyclopentadienyl, C5H5", "CH2CHCH2": "allyl"}, "about": "One reaction of two uncharged molecules in the gas. The first is a precursor for atomic layer or chemical vapour deposition, a fragment of one or the product of its earlier exchanges, and the other a co-reactant, etchant, by-product or radical that it may meet. Such reactions run where doses overlap, and are only analogues of those on a surface. The reaction was listed by rule, so the same pair may react faster in another way, and its molecules may never have been made. Each is taken as a monomer, though some, such as BH3 and many of Al's, dimerise. Formulas show which atoms are joined, and no multiple bonds.", "method": {"program": "PySCF 2.15.1, in Gaussian basis sets with density fitting. Elements beyond Kr have scalar-relativistic core potentials, and lighter ones no relativity.", "search": "The learned potential OrbMol-v2 searched each molecule's shapes, conformers and spins. It sought the path from random guesses with the bonds half made, and by drawing the free molecules together, and followed each saddle down on both sides. Isomers of one complex are taken to interconvert freely.", "structures": "The lowest few forms of each molecule and the lowest path's saddles were relaxed in ωB97X-D3(BJ), in def2-TZVP with def2-SVP on C and H. So were that path's intermediates, and the reactants' complex and the deepest one where the potential binds them by over 34 kJ/mol, in one whole spin. That functional also gave the harmonic vibrations (by finite differences), the dipoles, the Mayer bond orders and the Hirshfeld charges, whose free atoms are spherical, spin-restricted Hartree–Fock ones.", "energies": "Single points on those structures in def2-TZVPD, with no counterpoise correction. ωB97M-V is the main method, and each molecule has the spin that is lowest in it. Open shells are unrestricted, and so is a singlet saddle, pair's complex or molecule with a partly filled d shell, where ωB97X-D3(BJ) finds that lower. Those states were tested for stability only in that functional, from which the others start. The d⁰ molecules of Cr, Ru and Os were tested too, unless a doubt says otherwise, but are taken as open shells only where all four functionals prefer that by 8 kJ/mol or more, since exact exchange favours it. Other singlet molecules are restricted and untested. r²SCAN has no exact exchange, and usually puts barriers too low. Spin–orbit coupling is left out, but for the levels of free O, OH and halogen atoms, which are from separate first-order PBE0 runs in our DFT code.", "thermal_terms": "Ideal gases at 1 bar, of rigid rotors with unscaled harmonic vibrations, each in one conformer. The entropy of modes under about 100 cm⁻¹ is damped by Grimme's formula. All the methods share these terms.", "rates": "Transition-state theory from the free reactants over each saddle, with Eckart's tunnelling. That is in series with their meeting, as hard spheres 5 Å across, and with the products' parting, by detailed balance with such a meeting (or for a single product, with its falling apart at kT/h). They're forward rates, in the limit of high pressure, with any complex in a steady state. An error of 10 kJ/mol changes one eightfold at 300 °C. The shared entropies' error can be tenfold too, and isn't in the spread."}, "known_errors": ["Against measurements on small molecules, ωB97M-V missed three of our five marks. Its reaction enthalpies are off by 7 kJ/mol on average (8%) in 27 cases with no transition metal, which passed, and by 20 (24%) in 14 with one, which missed. Its 16 rates of abstraction are off threefold on average, which passed. Its 12 other rates are off twentyfold, and their changes between like cases by 106%, which missed. The worst are its only two of transition metals: Ti(NMe2)4 with NH3 is ten million times too slow, for no known reason, and Fe(CO)4 with H2, which changes spin, 20,000 times too fast. Its 20 activation energies are off by 7 kJ/mol (42%), which missed. In that order CCSD(T), which lacks that Ti case, is off by 6%, 16%, elevenfold, eightfold and 21%. Four more cases have no calculated rate. Nearly all the rates are of silanes and germanes, and none is of Mo, W, Ru, Rh or Ir, nor of an exchange between centres, a silylation, an addition to an oxo or a transfer of O.", "In 47 random cases with a rate, most of them small, a separate search from other random starts gave one over ten times higher in 1 (2%), by 300,000 times, and over ten times lower in 2.", "DFT refines only the potential's lowest saddle for a stage, unless that fails. "], "molecules": {"Mo(CH2CHCH2)Cp(CO)2": {"spin": "singlet", "reacting_bonds": ["Mo–C 2.29 Å, order 0.44; summed over that group's 5 donor atoms, 1.94"], "charges_e": ["Mo +0.38"], "dipole_D": 3.95, "symmetry_number": 1}, "CH3OH": {"spin": "singlet", "reacting_bonds": ["H–O 0.96 Å, order 0.98"], "dipole_D": 1.78, "symmetry_number": 1}, "Mo(CH2CHCH2)(CH3O)(CO)2": {"spin": "singlet", "reacting_bonds": ["Mo–O 1.88 Å, order 0.88"], "charges_e": ["Mo +0.54"], "dipole_D": 3.18, "symmetry_number": 1}, "CpH": {"spin": "singlet", "reacting_bonds": ["H–C 1.11 Å, order 0.92"], "dipole_D": 0.49, "symmetry_number": 2}}, "reaction_enthalpy_at_298_K_kJ_mol": {"ωB97M-V": 155.0, "PW6B95-D3(BJ)": 152.5, "PBE0-D3(BJ)": 144.8, "r²SCAN-D4": 126.2, "range": "28.8 kJ/mol, 20% of their mean size", "signs": "agree"}, "of_which_zero_point_kJ_mol": -6.0, "reaction_entropy_at_298_K_J_mol_K": 32.5, "ωB97M-V_reaction_free_energy_at_1_bar_kJ_mol": {"100 °C": 143.3, "200 °C": 140.6, "300 °C": 138.1, "400 °C": 135.6}, "paths": [{"whole_spin": "singlet", "tries": 240, "path": "The lowest found. A lower one may exist.", "stages": [{"saddle_between": "the reactants' complex and the products' complex, by descents on the potential, whose saddle is like this one", "imaginary_mode_cm-1": "888i", "enthalpy_over_the_free_reactants_at_298_K_kJ_mol": {"ωB97M-V": 150.4, "PW6B95-D3(BJ)": 149.7, "PBE0-D3(BJ)": 138.3, "r²SCAN-D4": 113.8, "range": "36.6 kJ/mol, 27% of their mean size", "signs": "agree"}, "of_which_zero_point_kJ_mol": -10.0, "entropy_at_298_K_J_mol_K": -165.1, "parting": ["Mo–C 2.70 Å, order 0.25; summed over that group's 5 donor atoms, 0.70", "H–O 1.33 Å, order 0.28"], "forming": ["Mo–O 2.02 Å, order 0.53", "H–C 1.29 Å, order 0.60"], "charge_on_the_first_reactants_atoms_e": 0.05, "structure_Å": "Mo 0.00 0.00 0.00; C -1.19 1.89 0.56; H -1.44 2.51 -0.31; H -2.03 1.74 1.25; C 0.12 1.94 1.08; H 0.30 1.81 2.15; C 1.19 1.97 0.16; H 2.21 1.87 0.55; H 1.11 2.59 -0.73; C -0.30 -0.70 2.59; H -0.93 0.13 2.92; C 1.15 -0.65 2.37; H 1.79 0.21 2.49; C 1.57 -1.94 2.09; H 2.60 -2.23 1.87; C 0.42 -2.82 2.04; H 0.47 -3.90 2.20; C -0.72 -2.00 2.45; H -1.74 -2.36 2.55; C -1.46 0.27 -1.23; O -2.32 0.41 -1.99; C 0.96 0.35 -1.63; O 1.51 0.54 -2.63; C -0.16 -2.69 -1.58; H 0.61 -2.41 -2.31; H -0.09 -3.77 -1.40; H -1.15 -2.48 -2.02; O 0.01 -1.99 -0.37; H 0.21 -2.65 0.78"}], "lowest_complexes_found": [{"what": "the products' complex", "enthalpy_over_the_free_reactants_at_298_K_kJ_mol": {"ωB97M-V": 127.9, "PW6B95-D3(BJ)": 123.8, "PBE0-D3(BJ)": 128.8, "r²SCAN-D4": 110.3, "range": "18.5 kJ/mol, 15% of their mean size", "signs": "agree"}, "entropy_at_298_K_J_mol_K": -173.2, "parting": ["Mo–C 2.25 Å, order 0.55; summed over that group's 5 donor atoms, 2.47", "H–O 2.16 Å, order 0.00"], "forming": ["Mo–O 2.13 Å, order 0.69", "H–C 1.10 Å, order 0.92"], "charge_on_the_first_reactants_atoms_e": 0.32}]}], "rates": {"°C": [100, 200, 300, 400], "log10_rate_constant_cm3_per_molecule_and_s": {"ωB97M-V": [-36.1, -31.5, -28.5, -26.4], "PW6B95-D3(BJ)": [-36.1, -31.5, -28.5, -26.3], "PBE0-D3(BJ)": [-34.4, -30.2, -27.4, -25.4], "r²SCAN-D4": [-31.0, -27.5, -25.2, -23.5], "range": [5.1, 4.0, 3.3, 2.9]}, "ωB97M-V_log10_chance_per_collision": [-26.8, -22.2, -19.2, -17.1], "ωB97M-V_limited_at_300_°C_by": "a saddle", "ωB97M-V_tunnelling_factor_at_the_highest_saddle": [1.0, 1.0, 1.0, 1.0]}, "doubts": ["Some of these results are doubtful; see the notes after them."], "notes_on_the_results": {"doubts": ["On the potential the singlet saddle's descent towards the reactants stops in a strained form, about 121 kJ/mol over them. The way between the two wasn't sought, so the barrier may be higher."]}, "run_times": ["search over shapes, conformers and spins, with the learned potential OrbMol-v2, 4 runs (6 to 23 atoms): 12 to 249 s each on 4 vCPUs (AMD EPYC).", "ωB97X-D3(BJ) relaxations and vibrations, and single points in four functionals, in PySCF, 2 runs (18 to 23 atoms): 2,942 to 3,859 s each on 8 vCPUs (AMD EPYC, Intel Xeon).", "ωB97X-D3(BJ) relaxations and vibrations, and single points in four functionals, in PySCF, 2 runs (6 to 11 atoms): 31 to 154 s each on 4 vCPUs (AMD EPYC).", "search for a reaction's path, with the learned potential OrbMol-v2, 3 runs (29 atoms): 1,194 to 1,498 s each on 16 vCPUs (AMD EPYC, Intel Xeon).", "ωB97X-D3(BJ) saddle search and vibrations, and single points in four functionals, in PySCF (29 atoms): 3,989 s on 16 vCPUs (AMD EPYC).", "ωB97X-D3(BJ) relaxation of a complex, its vibrations, and single points in four functionals, in PySCF (29 atoms): 3,559 s on 16 vCPUs (AMD EPYC)."]}